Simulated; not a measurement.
{"series": "The slip by 1/2[1 -1 0] on (1 1 1), in the shuffle set in zinc-blende InP, by normal strain", "what_changes": "the normal strain", "about": "These values are gathered from the members' own records, and the series may have further members that aren't given here. A pair of members is compared in the methods that have both. The methods disagree on it if two put it in opposite orders, each by more than any stated margin, and it's otherwise too close to tell if one is within that margin. Signs are counted likewise. A percentage is null where the mean size is within the margin. Agreement between methods doesn't show that they're right.", "quantities": [{"quantity": "the highest energy on the straight path, in mJ/m²", "methods_and_checks": [{"for": ["−3% of normal strain", "+3% of normal strain"], "about": "r²SCAN relaxed a member in our DFT code, with plane waves and PAW, and any other functional is a single point on that structure, scaled to its own volume but for HSE06 and TASK. The strain lies along the normal, with the plane's lattice held. Every functional's energy is at r²SCAN's constant normal stress, and counts the work done against that, which is most of the strain's effect, so their agreement on it says little. The energy of slip hasn't been checked against measurements. The effect of strain or of carriers hasn't been checked against measurements."}, {"for": ["none"], "about": "r²SCAN relaxed a member in our DFT code, with plane waves and PAW, and any other functional is a single point on that structure, scaled to its own volume but for HSE06 and TASK. The energy of slip hasn't been checked against measurements."}], "members": [{"member": "−3% of normal strain", "r2SCAN": 1008.0, "HSE06": 1048.0, "PBEsol": 878.0, "LDA": 909.0}, {"member": "none", "r2SCAN": 1016.0, "HSE06": 1064.0, "PBEsol": 899.0, "LDA": 932.0}, {"member": "+3% of normal strain", "note": "In HSE06 our DFT code warned of gap_may_close. That is a numerical caution on a cell with little or no gap, and not a finding.", "r2SCAN": 1017.0, "HSE06": 1069.0, "PBEsol": 914.0, "LDA": 951.0, "r2SCAN in VASP": 1024.0}], "agreement": {"margin": 5.0, "all methods": {"on_each_member's_sign": {"agree": 3, "disagree": 0}, "on_each_pair's_order": {"agree": 2, "disagree": 0, "too_close_to_tell": 1}}, "HSE06 against r2SCAN": {"on_each_member's_sign": {"agree": 3, "disagree": 0}, "on_each_pair's_order": {"agree": 2, "disagree": 0, "too_close_to_tell": 1}, "mean_difference": 46.7, "mean_absolute_difference_as_percent_of_the_mean_size": 4.6, "mean_absolute_difference_in_changes_between_members_as_percent_of_their_mean_size": 133.3}, "PBEsol against r2SCAN": {"on_each_member's_sign": {"agree": 3, "disagree": 0}, "on_each_pair's_order": {"agree": 2, "disagree": 0, "too_close_to_tell": 1}, "mean_difference": -117.0, "mean_absolute_difference_as_percent_of_the_mean_size": 11.5, "mean_absolute_difference_in_changes_between_members_as_percent_of_their_mean_size": 300.0}, "LDA against r2SCAN": {"on_each_member's_sign": {"agree": 3, "disagree": 0}, "on_each_pair's_order": {"agree": 2, "disagree": 0, "too_close_to_tell": 1}, "mean_difference": -83.0, "mean_absolute_difference_as_percent_of_the_mean_size": 8.2, "mean_absolute_difference_in_changes_between_members_as_percent_of_their_mean_size": 366.7}}}, {"quantity": "the highest energy on the path that relaxes sideways, in mJ/m²", "methods_and_checks": [{"for": ["−3% of normal strain", "+3% of normal strain"], "about": "r²SCAN relaxed a member in our DFT code, with plane waves and PAW, and any other functional is a single point on that structure, scaled to its own volume but for HSE06 and TASK. The strain lies along the normal, with the plane's lattice held. Every functional's energy is at r²SCAN's constant normal stress, and counts the work done against that, which is most of the strain's effect, so their agreement on it says little. The energy of slip hasn't been checked against measurements. The effect of strain or of carriers hasn't been checked against measurements."}, {"for": ["none"], "about": "r²SCAN relaxed a member in our DFT code, with plane waves and PAW, and any other functional is a single point on that structure, scaled to its own volume but for HSE06 and TASK. The energy of slip hasn't been checked against measurements."}], "members": [{"member": "−3% of normal strain", "r2SCAN": 843.0, "HSE06": 890.0, "PBEsol": 717.0, "LDA": 746.0}, {"member": "none", "r2SCAN": 904.0, "HSE06": 958.0, "PBEsol": 792.0, "LDA": 822.0}, {"member": "+3% of normal strain", "note": "In HSE06 our DFT code warned of gap_may_close. That is a numerical caution on a cell with little or no gap, and not a finding.", "r2SCAN": 943.0, "HSE06": 1001.0, "PBEsol": 846.0, "LDA": 878.0, "r2SCAN in VASP": 951.0}], "agreement": {"margin": 5.0, "all methods": {"on_each_member's_sign": {"agree": 3, "disagree": 0}, "on_each_pair's_order": {"agree": 3, "disagree": 0}}, "HSE06 against r2SCAN": {"on_each_member's_sign": {"agree": 3, "disagree": 0}, "on_each_pair's_order": {"agree": 3, "disagree": 0}, "mean_difference": 53.0, "mean_absolute_difference_as_percent_of_the_mean_size": 5.9, "mean_absolute_difference_in_changes_between_members_as_percent_of_their_mean_size": 11.0}, "PBEsol against r2SCAN": {"on_each_member's_sign": {"agree": 3, "disagree": 0}, "on_each_pair's_order": {"agree": 3, "disagree": 0}, "mean_difference": -112.0, "mean_absolute_difference_as_percent_of_the_mean_size": 12.5, "mean_absolute_difference_in_changes_between_members_as_percent_of_their_mean_size": 29.0}, "LDA against r2SCAN": {"on_each_member's_sign": {"agree": 3, "disagree": 0}, "on_each_pair's_order": {"agree": 3, "disagree": 0}, "mean_difference": -81.3, "mean_absolute_difference_as_percent_of_the_mean_size": 9.1, "mean_absolute_difference_in_changes_between_members_as_percent_of_their_mean_size": 32.0}}}]}